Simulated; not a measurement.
{"formula": "Cs3Al2As3", "space_group": "P2_1/m", "property": "Bader charges", "method": {"name": "r²SCAN+rVV10, with Bader's analysis of the density", "program": "our DFT code", "known_error": "In our tests on over 100 crystals, our DFT code's and VASP's mean charges of an element differed by 0.01 e in the median, and by about 0.3 e at most, in perchlorates, where our DFT code's match a calculation with all the electrons."}, "notes": ["Sites are numbered by element in the order of the structure's list, and are given only where an element's atoms differ by 0.05 e or more.", "A Bader charge is not an oxidation state: in a salt it's usually smaller, and in an alloy it also counts how the atoms share the space.", "Our own script averages the atoms' charges, and gives any maximum of the density on a bond between two like atoms of a non-metal or metalloid to those atoms.", "The remaining notes are on the crystal's structure and ground state.", "The gap in r²SCAN+rVV10 is typically 20 to 30% too narrow, by our tests."], "structure": {"cell": {"a": 8.093, "b": 6.022, "c": 10.904, "beta": 109.52}, "sites": [["Cs", "2e", 0.0284, 0.25, 0.1454], ["Cs", "2e", 0.3482, 0.25, 0.9396], ["Cs", "2e", 0.9632, 0.25, 0.5957], ["Al", "4f", 0.49, 0.0002, 0.3498], ["As", "2e", 0.3262, 0.25, 0.4638], ["As", "2e", 0.6704, 0.25, 0.2703], ["As", "2e", 0.7083, 0.25, 0.8128]], "relaxed_in": "r²SCAN+rVV10", "starting_structure": "a guess, made by putting other elements into another crystal's structure, and relaxing or resizing it with learned potentials"}, "values": {"mean_charges_e": {"Cs": 0.72, "Al": 1.99, "As": -2.04}, "charges_of_unlike_sites_e": {"As1": -2.14, "As2": -1.99, "As3": -1.99}, "mean_basin_volumes_Å3": {"Cs": 36.7, "Al": 7.8, "As": 41.6}}, "ground_state": {"method": "r²SCAN+rVV10", "program": "our DFT code", "energy_above_hull_meV_per_atom": 0, "magnetic_order": "none"}, "run_times": {"this_property": ["Our DFT code, r²SCAN+rVV10 single point with Bader charges (16 atoms, 72 k-points): 15 s on 16 vCPUs (AMD EPYC)."]}}